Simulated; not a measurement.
{"series": "Adsorption of the hydrides of C, N, O and F on bare α-Al₂O₃(1-102)", "what_changes": "the element", "about": "These values are gathered from the members' own records, and the series may have further members that aren't given here. A pair of members is compared in the methods that have both. The methods disagree on it if two put it in opposite orders, each by more than any stated margin, and it's otherwise too close to tell if one is within that margin. Signs are counted likewise. A percentage is null where the mean size is within the margin. Agreement between methods doesn't show that they're right.", "quantities": [{"quantity": "adsorption energy, in eV", "methods_and_checks": ["Plane-wave PAW DFT, with one adsorbate in a periodic slab's cell. A learned potential proposed the poses, r²SCAN+rVV10 relaxed the best, and the other functionals took its lowest structure, which they relaxed again on metals and left as it was elsewhere, so another form may be lower in them. Each value is for the lowest structure found in which the adsorbate stays whole, counted from the clean slab and the free adsorbate, and is negative for binding. A member that reacted in every start, or in effect in its lowest structure, is missing. Reactions weren't searched for and no barrier was calculated, so a member with no remark on a lower product may be only metastable too. Members can also differ in their cell, as each one's coverage shows, and unlike surfaces in their slab's thickness and in how fully they're ended."], "members": [{"member": "CH4", "note": "0.8 per nm²; no bond to the surface", "r²SCAN+rVV10": -0.31, "rev-vdW-DF2": -0.24, "RPBE-D3": -0.25, "HSE06-D3": -0.34, "ωB97M-V": -0.33}, {"member": "NH3", "note": "0.8 per nm²; N bonded to the surface's Al at 1.99 Å, hydrogen-bonded", "r²SCAN+rVV10": -1.76, "rev-vdW-DF2": -1.63, "RPBE-D3": -1.56, "HSE06-D3": -1.73, "ωB97M-V": -1.72}, {"member": "H2O", "note": "0.8 per nm²; O bonded to the surface's Al at 1.92 Å, hydrogen-bonded", "r²SCAN+rVV10": -1.61, "rev-vdW-DF2": -1.49, "RPBE-D3": -1.36, "HSE06-D3": -1.52, "ωB97M-V": -1.54}], "agreement": {"margin": 0.05, "all methods": {"on_each_member's_sign": {"agree": 3, "disagree": 0}, "on_each_pair's_order": {"agree": 3, "disagree": 0}}, "rev-vdW-DF2 against r²SCAN+rVV10": {"on_each_member's_sign": {"agree": 3, "disagree": 0}, "on_each_pair's_order": {"agree": 3, "disagree": 0}, "mean_difference": 0.107, "mean_absolute_difference_as_percent_of_the_mean_size": 8.7, "mean_absolute_difference_in_changes_between_members_as_percent_of_their_mean_size": 4.1}, "RPBE-D3 against r²SCAN+rVV10": {"on_each_member's_sign": {"agree": 3, "disagree": 0}, "on_each_pair's_order": {"agree": 3, "disagree": 0}, "mean_difference": 0.17, "mean_absolute_difference_as_percent_of_the_mean_size": 13.9, "mean_absolute_difference_in_changes_between_members_as_percent_of_their_mean_size": 13.1}, "HSE06-D3 against r²SCAN+rVV10": {"on_each_member's_sign": {"agree": 3, "disagree": 0}, "on_each_pair's_order": {"agree": 3, "disagree": 0}, "mean_difference": 0.03, "mean_absolute_difference_as_percent_of_the_mean_size": 4.1, "mean_absolute_difference_in_changes_between_members_as_percent_of_their_mean_size": 8.3}, "ωB97M-V against r²SCAN+rVV10": {"on_each_member's_sign": {"agree": 3, "disagree": 0}, "on_each_pair's_order": {"agree": 3, "disagree": 0}, "mean_difference": 0.03, "mean_absolute_difference_as_percent_of_the_mean_size": 3.5, "mean_absolute_difference_in_changes_between_members_as_percent_of_their_mean_size": 6.2}}}]}